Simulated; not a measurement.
{"material": "P4₂/mnm GeO₂(101) on Pnma LaAsTe(100)", "family": "junctions of semiconductors and insulators", "design": {"substrate": "LaAsTe", "film": "GeO2", "fit": 1}, "method": "One abrupt interface between two stoichiometric slabs in vacuum, at 0 K, with the film strained to the substrate. Indices are on the axes of each space group's standard setting. Each crystal was relaxed beforehand in r²SCAN+rVV10 in VASP. The learned potential PET-MAD ranked its faces and endings, and with D3 chose the arrangement, and but for magnetic metals and some other magnets set the film's thinning and inner displacements and each slab's far face, which DFT holds as they are. r²SCAN+rVV10 in our DFT code (PAW, 480 eV, dipole correction) relaxed up to 6 Å on each side of the interface, and the same atoms of each slab alone, for up to three pairs of endings. The values are those of the pair with the highest work of separation less the cost of its two cuts, which is the potential's less what the bare slabs gain in DFT. Band edges are those of the unstrained bulk crystals in HSE06, plus any spin–orbit shift from r²SCAN in VASP, lined up by the atoms' potentials in each slab's middle, and followed to the interface along any field there.", "check_against_measurements": {"summary": "The valence offsets were compared with published measurements on 103 pairs, whatever face was measured, and the conduction offsets on 40, many of them derived from measured gaps. They were 0.91 and 0.93 eV off (root mean square). Half of the valence offsets were within 0.38 eV, but 19 missed by over 1 eV, and the worst by 3.9 eV. Sorted afterwards, those with a face that is said to be made neutral by a partly filled plane, or with a warning of a field, did no better than predicting no change, and those with a gap of over 6 eV were about 1.2 eV off. The work and the dipole are unchecked. About a fifth of the library was added after this comparison: most of its magnets, ordered alloys and semimetals, every crystal of over 24 atoms, and those with Pr, Nd or a noble gas.", "properties": {"valence offset": {"bar": "missed, with a mean error in a change of 0.92 eV, against a bar of 0.35 and 1.76 for predicting no change", "least_change_taken_as_resolved": "0.95 eV"}, "conduction offset": {"bar": "missed, with a mean error in a change of 0.70 eV, against a bar of 0.35 and 1.42 for predicting no change", "least_change_taken_as_resolved": "0.95 eV"}}}, "warnings": ["Spin–orbit coupling may close or invert LaAsTe's gap, which these edges don't allow for, so they may be out by a few tenths of an eV.", "Nothing tests how far the two crystals would react in time, or whether this interface could be grown. Other faces, endings or oxygen contents can give very different values."], "caution": "Some of these results are doubtful; see the notes after them.", "substrate": {"formula": "LaAsTe", "space_group": "Pnma", "lattice_lengths_A": [7.898, 4.183, 10.36], "face": "(100)", "cells_in_the_ending": 1, "outer_planes_before_relaxing": "La, AsTe at 1.5 Å, AsTe at 2.9 Å", "on_the_relaxed_bare_face": "each element's outermost atom lies at a depth of 0.0 Å for La, 0.9 Å for Te and 1.1 Å for As", "hse06_gap_eV": 0.46, "r2scan_rvv10_gap_without_spin_orbit_coupling_eV": 0.27, "spin_orbit_coupling_included": true, "bare_ionisation_energy_eV": 2.62, "bare_electron_affinity_eV": 2.16}, "film": {"formula": "GeO2", "space_group": "P4_2/mnm", "lattice_lengths_A": [4.4, 4.4, 2.875], "face": "(101)", "cells_in_the_ending": 1, "outer_planes_before_relaxing": "O₂, Ge₂ at 0.7 Å, O₂ at 1.5 Å, O₂ at 2.4 Å", "on_the_relaxed_bare_face": "each element's outermost atom lies at a depth of 0.0 Å for O and 0.9 Å for Ge", "note": "The lattice lengths are the unstrained crystal's, and the bare levels the strained film's.", "hse06_gap_eV": 3.75, "r2scan_rvv10_gap_without_spin_orbit_coupling_eV": 2.51, "spin_orbit_coupling_included": true, "bare_ionisation_energy_eV": 9.06, "bare_electron_affinity_eV": 5.31}, "fit": "2 cells of GeO₂(101) on 1 of LaAsTe(100), with [010] along [010], in 43.3 Å² and 132 atoms; the film is strained by −1.4% and −4.9% in the plane and +2.4% along its normal", "values": {"valence_offset_eV": -3.56, "conduction_offset_eV": -0.26, "work_of_separation_J_per_m2": 0.94, "shortest_distance_across_A": 2.45, "interface_dipole_eV": 2.88, "alignment": "staggered (type II), with the lower conduction edge in GeO₂ and the higher valence edge in LaAsTe"}, "standard_errors": {"valence_offset_eV": 0.2, "conduction_offset_eV": 0.2, "interface_dipole_eV": 0.2}, "definitions": {"valence_offset_eV": "The film's valence edge less the substrate's.", "conduction_offset_eV": "The film's conduction edge less the substrate's.", "work_of_separation_J_per_m2": "The energy to part the interface into two relaxed slabs, with the film still strained.", "shortest_distance_across_A": "The shortest distance between an atom of the substrate and one of the film.", "interface_dipole_eV": "How far joining raises the film's levels against the substrate's, from where a common vacuum level puts them.", "standard_errors": "Rough allowances for tied endings, a field in a slab, charge in r²SCAN's bands or a semimetal's gap on the k-mesh. They aren't statistical, and leave out the method's own error."}, "search": ["the learned potential PET-MAD, with D3's dispersion, relaxed 32 placings, and has a work of separation of 1.22 J/m² for this one", "LaAsTe ends, before relaxing and in one cell of its face, in La, AsTe at 1.5 Å, AsTe at 2.9 Å", "GeO₂ ends, before relaxing and in one cell of its face, in O₂, Ge₂ at 0.7 Å, O₂ at 1.5 Å, O₂ at 2.4 Å"], "other_endings": [], "bonding": "shortest distance across 2.45 Å (O–La, the film's atom first); contacts within 1.17 times their covalent radii and 0.7 Å of both atoms' shortest: O–La 4.6 per nm² at 2.45–2.46 Å", "structure": {"cell_A": [[4.183, 0.0, 0.0], [0.0, 10.36, 0.0], [0.0, 0.0, 57.6]], "symbols": "La Te As As Te La La Te As As Te La La Te As As Te La La Te As As Te La La Te As As Te La La Te As As Te La O O Ge Ge O O O O Ge Ge O O O O Ge Ge O O O O Ge Ge O O O O Ge Ge O O O O Ge Ge O O O O Ge Ge O O O O Ge Ge O O O O Ge Ge O O O O Ge Ge O O O O Ge Ge O O O O Ge Ge O O O O Ge Ge O O O O Ge Ge O O O O Ge Ge O O O O Ge Ge O O", "substrate_atoms": 36, "positions_from_the_learned_potential_A": [[1.04, 6.82, 6.56], [3.13, 8.96, 7.36], [3.13, 4.86, 7.66], [1.04, 5.61, 9.08], [1.05, 1.61, 9.06], [1.03, 8.92, 10.05], [3.14, 3.51, 10.47], [3.13, 6.81, 11.45], [3.12, 0.43, 11.56], [1.05, 9.96, 12.92], [1.05, 3.62, 12.95], [1.05, 6.79, 13.99], [3.14, 1.61, 14.41], [3.14, 8.8, 15.45], [3.14, 4.78, 15.48], [1.05, 5.58, 16.87], [1.05, 1.56, 16.9], [1.05, 8.75, 17.94], [3.14, 3.57, 18.36], [3.14, 6.74, 19.39], [3.14, 0.4, 19.43], [1.05, 9.96, 20.82], [1.05, 3.62, 20.85], [1.05, 6.79, 21.89], [3.14, 1.61, 22.31], [3.14, 8.8, 23.34], [3.14, 4.78, 23.37], [1.03, 5.61, 24.76], [1.04, 1.63, 24.79], [1.05, 8.76, 25.86], [3.13, 3.65, 26.27], [3.14, 6.75, 27.14], [3.14, 0.42, 27.29], [1.0, 10.01, 28.66], [1.05, 3.77, 28.78], [3.14, 1.75, 29.97], [1.04, 9.04, 51.04], [0.55, 6.45, 51.04], [4.14, 5.02, 50.17], [1.63, 7.61, 50.17], [2.68, 6.11, 49.49], [3.09, 8.7, 49.49], [0.98, 7.47, 48.47], [0.61, 4.88, 48.47], [3.89, 8.6, 47.76], [1.88, 6.01, 47.76], [2.71, 4.57, 46.97], [3.07, 7.16, 46.97], [0.99, 5.94, 46.07], [0.6, 8.53, 46.07], [3.93, 7.08, 45.29], [1.84, 9.67, 45.29], [2.71, 8.23, 44.51], [3.06, 5.64, 44.51], [0.97, 9.56, 43.6], [0.62, 6.97, 43.6], [3.93, 5.53, 42.82], [1.84, 8.12, 42.82], [2.71, 6.68, 42.04], [3.06, 9.27, 42.04], [0.97, 8.01, 41.14], [0.62, 5.42, 41.14], [3.93, 9.16, 40.36], [1.84, 6.57, 40.36], [2.71, 5.13, 39.58], [3.06, 7.72, 39.58], [0.97, 6.46, 38.68], [0.62, 9.05, 38.68], [3.93, 7.61, 37.9], [1.84, 5.02, 37.9], [2.71, 8.77, 37.08], [3.06, 6.17, 37.09], [0.97, 4.94, 36.19], [0.62, 7.52, 36.19], [3.96, 6.08, 35.43], [1.81, 8.66, 35.44], [2.73, 7.24, 34.66], [3.05, 4.63, 34.67], [0.99, 8.58, 33.66], [0.6, 5.99, 33.66], [3.75, 4.51, 32.99], [2.04, 7.05, 32.99], [2.66, 5.62, 32.09], [3.08, 8.25, 32.08], [1.04, 3.86, 51.04], [0.55, 1.27, 51.04], [4.14, 10.2, 50.17], [1.63, 2.43, 50.17], [2.68, 0.93, 49.49], [3.09, 3.52, 49.49], [0.98, 2.29, 48.47], [0.61, 10.06, 48.47], [3.89, 3.42, 47.76], [1.88, 0.83, 47.76], [2.71, 9.75, 46.97], [3.07, 1.98, 46.97], [0.99, 0.76, 46.07], [0.6, 3.35, 46.07], [3.93, 1.9, 45.29], [1.84, 4.49, 45.29], [2.71, 3.05, 44.51], [3.06, 0.46, 44.51], [0.97, 4.38, 43.6], [0.62, 1.79, 43.6], [3.93, 0.35, 42.82], [1.84, 2.94, 42.82], [2.71, 1.5, 42.04], [3.06, 4.09, 42.04], [0.97, 2.83, 41.14], [0.62, 0.24, 41.14], [3.93, 3.98, 40.36], [1.84, 1.39, 40.36], [2.71, 10.31, 39.58], [3.06, 2.54, 39.58], [0.97, 1.28, 38.68], [0.62, 3.87, 38.68], [3.93, 2.43, 37.9], [1.84, 10.2, 37.9], [2.71, 3.58, 37.09], [3.06, 0.99, 37.09], [0.97, 10.11, 36.19], [0.62, 2.34, 36.19], [3.96, 0.89, 35.45], [1.81, 3.51, 35.45], [2.73, 2.06, 34.7], [3.03, 9.84, 34.66], [0.99, 3.4, 33.65], [0.58, 0.8, 33.65], [3.75, 9.6, 33.02], [1.99, 1.88, 33.09], [2.69, 0.52, 32.08], [3.1, 3.02, 32.11]], "relaxed_positions_A": [[1.04, 6.82, 6.56], [3.13, 8.96, 7.36], [3.13, 4.86, 7.66], [1.04, 5.61, 9.08], [1.05, 1.61, 9.06], [1.03, 8.92, 10.05], [3.14, 3.51, 10.47], [3.13, 6.81, 11.45], [3.12, 0.43, 11.56], [1.05, 9.96, 12.92], [1.05, 3.62, 12.95], [1.05, 6.79, 13.99], [3.14, 1.61, 14.41], [3.14, 8.8, 15.45], [3.14, 4.78, 15.48], [1.05, 5.58, 16.87], [1.05, 1.56, 16.9], [1.05, 8.75, 17.94], [3.14, 3.57, 18.36], [3.14, 6.74, 19.39], [3.14, 0.4, 19.43], [1.05, 9.96, 20.82], [1.05, 3.62, 20.85], [1.05, 6.79, 21.89], [3.14, 1.61, 22.31], [3.14, 8.8, 23.34], [3.14, 4.78, 23.37], [1.04, 5.59, 24.81], [1.05, 1.57, 24.8], [1.05, 8.73, 25.82], [3.15, 3.59, 26.27], [3.15, 6.69, 27.08], [3.16, 0.4, 27.26], [1.05, 9.96, 28.65], [1.09, 3.77, 28.78], [3.19, 1.74, 30.01], [1.0, 9.03, 51.02], [0.5, 6.44, 51.02], [4.1, 5.0, 50.14], [1.59, 7.59, 50.14], [2.64, 6.09, 49.47], [3.05, 8.68, 49.47], [0.93, 7.46, 48.44], [0.57, 4.87, 48.44], [3.85, 8.59, 47.73], [1.84, 6.0, 47.73], [2.67, 4.56, 46.94], [3.02, 7.15, 46.94], [0.94, 5.92, 46.04], [0.56, 8.51, 46.04], [3.89, 7.07, 45.26], [1.8, 9.65, 45.26], [2.67, 8.21, 44.48], [3.02, 5.62, 44.48], [0.93, 9.55, 43.58], [0.58, 6.96, 43.58], [3.89, 5.51, 42.8], [1.8, 8.1, 42.8], [2.67, 6.66, 42.02], [3.02, 9.25, 42.02], [0.93, 8.0, 41.11], [0.58, 5.41, 41.11], [3.89, 9.14, 40.33], [1.8, 6.55, 40.33], [2.67, 5.11, 39.55], [3.02, 7.7, 39.55], [0.93, 6.45, 38.65], [0.58, 9.04, 38.65], [3.89, 7.59, 37.87], [1.8, 5.0, 37.87], [2.66, 8.74, 37.09], [3.03, 6.15, 37.09], [0.94, 4.92, 36.19], [0.57, 7.51, 36.19], [3.92, 6.06, 35.41], [1.77, 8.65, 35.4], [2.68, 7.2, 34.67], [3.04, 4.61, 34.67], [0.95, 8.54, 33.66], [0.54, 6.01, 33.66], [3.74, 4.51, 32.97], [2.0, 7.03, 32.97], [2.6, 5.59, 32.11], [3.06, 8.2, 32.1], [1.0, 3.85, 51.02], [0.5, 1.26, 51.02], [4.1, 10.18, 50.14], [1.59, 2.41, 50.14], [2.64, 0.91, 49.47], [3.05, 3.5, 49.47], [0.93, 2.28, 48.44], [0.57, 10.05, 48.44], [3.85, 3.41, 47.73], [1.84, 0.82, 47.73], [2.67, 9.74, 46.94], [3.02, 1.97, 46.94], [0.94, 0.74, 46.04], [0.56, 3.33, 46.04], [3.89, 1.89, 45.26], [1.8, 4.47, 45.26], [2.67, 3.03, 44.48], [3.02, 0.44, 44.48], [0.93, 4.37, 43.58], [0.58, 1.78, 43.58], [3.89, 0.33, 42.8], [1.8, 2.92, 42.8], [2.67, 1.48, 42.02], [3.02, 4.07, 42.02], [0.93, 2.82, 41.11], [0.58, 0.23, 41.11], [3.89, 3.96, 40.33], [1.8, 1.37, 40.33], [2.67, 10.29, 39.55], [3.02, 2.52, 39.55], [0.93, 1.27, 38.65], [0.58, 3.86, 38.65], [3.89, 2.41, 37.87], [1.8, 10.18, 37.87], [2.66, 3.56, 37.09], [3.03, 0.97, 37.08], [0.92, 10.09, 36.19], [0.57, 2.33, 36.18], [3.91, 0.88, 35.4], [1.78, 3.48, 35.4], [2.67, 2.02, 34.64], [3.01, 9.79, 34.66], [0.96, 3.42, 33.68], [0.55, 0.76, 33.69], [3.73, 9.59, 32.99], [1.87, 1.9, 32.97], [2.71, 0.48, 32.06], [3.16, 3.03, 32.1]], "largest_force_eV_per_A": 0.224}, "notes_on_the_results": {"warnings": ["In r²SCAN's narrower gaps the two crystals' bands overlap, so charge that passes between them may make the offsets too small."]}, "run_times": ["structure search with the learned potential PET-MAD and D3 (132 atoms): 411 s on 16 vCPUs (AMD EPYC).", "r²SCAN+rVV10 potentials and edges of a bulk crystal in our DFT code, 2 runs (6 to 12 atoms): 4 to 10 s each on 16 vCPUs (AMD EPYC, Intel Xeon).", "HSE06 band edges of a bulk crystal in our DFT code, 2 runs (6 to 12 atoms): 5 to 24 s each on 16 vCPUs (AMD EPYC).", "r²SCAN+rVV10 relaxation of a slab in our DFT code, 3 runs (36 to 132 atoms): 48 to 2,110 s each on 16 vCPUs (AMD EPYC, Intel Xeon).", "r²SCAN+rVV10 single point of a slab in our DFT code, 3 runs (36 to 132 atoms): 83 to 164 s each on 16 vCPUs (AMD EPYC, Intel Xeon)."]}